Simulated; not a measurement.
{"series": "Mn clusters on bare TiN(111), ending in Ti", "what_changes": "the number of atoms", "about": "These values are gathered from the members' own records, and the series may have further members that aren't given here. A pair of members is compared in the methods that have both. The methods disagree on it if two put it in opposite orders, each by more than any stated margin, and it's otherwise too close to tell if one is within that margin. Signs are counted likewise. A percentage is null where the mean size is within the margin. Agreement between methods doesn't show that they're right.", "quantities": [{"quantity": "binding of the last atom, against a lone adatom, in eV", "methods_and_checks": ["Slab DFT in our DFT code, on the lowest flat and heaped clusters that a search with learned potentials and DFT found. Each semilocal method relaxed those, and any hybrid's or VASP's values are single points. A positive binding is a gain. One that breaks or much stretches a bond of the slab counts as reacted, and is used only where no other was found, or where most clusters react. A cluster is heaped if an atom sits on top of others, or stands over 1.2 Å above one and clearly further from the slab, so an upright one counts. Any other is called flat, and can be tilted, puckered or even three-dimensional. Either may be a saddle. This method missed our own marks against measurements. In r²SCAN+rVV10, dimers' binding on metals had a median error of 47% (0.09 eV; always guessing the measured median gives 34%), too strong in 6 of 14, with the right sign in 10 of 11 changes over 0.1 eV. Lone atoms' binding, nearly all on metals, had a median error of 26% (0.53 eV; always guessing the measured median gives 15%), too strong in 21 of 26, with the right sign in 48 of 62 changes over 0.1 eV. Whether the flat cluster of six is the lower gave the observed wetting in 50 of 59 pairs, and wrongly said 'wets' in 9 and 'does not wet' in 0, while guessing that metals alone are wetted gets 50. No nitride, silica or passivated face was among these. The search can miss a form's lowest cluster, and the slab, its mesh or a sheet's cell can be too small. A search of twice the effort from another seed, on 25 random pairs whose surface mostly stays intact, ended over 0.1 eV lower for 8 of 129 structures and as much higher for 1 (by at most 1.2 eV, or 11% of that one's binding against free atoms). It found 6 forms that the first hadn't, and missed 3. With a denser mesh (and a metal one layer thicker) or a wider sheet, the binding per atom of 12 clusters of four against free atoms moved by at most 0.09 eV (2%). Heaped less flat moved by at most 0.11 eV (10% of its mean size), but for one case whose new search missed the lowest heap, by 2.0 eV."], "members": [{"member": "2 atoms", "note": "Its own record lists doubts.", "PBEsol": 0.34, "r²SCAN+rVV10": -0.06, "RPBE": 0.02}, {"member": "3 atoms", "note": "Its own record lists doubts.", "PBEsol": 0.72, "r²SCAN+rVV10": 0.91, "RPBE": 0.7}, {"member": "4 atoms", "note": "Its own record lists doubts.", "PBEsol": 0.36, "r²SCAN+rVV10": 0.38, "RPBE": 0.23}, {"member": "5 atoms", "note": "Its own record lists doubts.", "PBEsol": 0.6, "r²SCAN+rVV10": 0.11, "RPBE": 0.1}, {"member": "6 atoms", "note": "Its own record lists doubts.", "PBEsol": 0.84, "r²SCAN+rVV10": 0.93, "RPBE": 0.88}], "agreement": {"margin": 0.05, "all methods": {"on_each_member's_sign": {"agree": 4, "disagree": 1}, "on_each_pair's_order": {"agree": 7, "disagree": 1, "too_close_to_tell": 2}}, "r²SCAN+rVV10 against PBEsol": {"on_each_member's_sign": {"agree": 4, "disagree": 1}, "on_each_pair's_order": {"agree": 7, "disagree": 1, "too_close_to_tell": 2}, "mean_difference": -0.118, "mean_absolute_difference_as_percent_of_the_mean_size": 41.6, "mean_absolute_difference_in_changes_between_members_as_percent_of_their_mean_size": 136.0}, "RPBE against PBEsol": {"on_each_member's_sign": {"agree": 4, "disagree": 0, "too_close_to_tell": 1}, "on_each_pair's_order": {"agree": 8, "disagree": 1, "too_close_to_tell": 1}, "mean_difference": -0.186, "mean_absolute_difference_as_percent_of_the_mean_size": 35.3, "mean_absolute_difference_in_changes_between_members_as_percent_of_their_mean_size": 101.5}}}, {"quantity": "heaped less flat, for the whole cluster (positive if flat is lower), in eV", "methods_and_checks": ["Slab DFT in our DFT code, on the lowest flat and heaped clusters that a search with learned potentials and DFT found. Each semilocal method relaxed those, and any hybrid's or VASP's values are single points. A positive binding is a gain. One that breaks or much stretches a bond of the slab counts as reacted, and is used only where no other was found, or where most clusters react. A cluster is heaped if an atom sits on top of others, or stands over 1.2 Å above one and clearly further from the slab, so an upright one counts. Any other is called flat, and can be tilted, puckered or even three-dimensional. Either may be a saddle. This method missed our own marks against measurements. In r²SCAN+rVV10, dimers' binding on metals had a median error of 47% (0.09 eV; always guessing the measured median gives 34%), too strong in 6 of 14, with the right sign in 10 of 11 changes over 0.1 eV. Lone atoms' binding, nearly all on metals, had a median error of 26% (0.53 eV; always guessing the measured median gives 15%), too strong in 21 of 26, with the right sign in 48 of 62 changes over 0.1 eV. Whether the flat cluster of six is the lower gave the observed wetting in 50 of 59 pairs, and wrongly said 'wets' in 9 and 'does not wet' in 0, while guessing that metals alone are wetted gets 50. No nitride, silica or passivated face was among these. The search can miss a form's lowest cluster, and the slab, its mesh or a sheet's cell can be too small. A search of twice the effort from another seed, on 25 random pairs whose surface mostly stays intact, ended over 0.1 eV lower for 8 of 129 structures and as much higher for 1 (by at most 1.2 eV, or 11% of that one's binding against free atoms). It found 6 forms that the first hadn't, and missed 3. With a denser mesh (and a metal one layer thicker) or a wider sheet, the binding per atom of 12 clusters of four against free atoms moved by at most 0.09 eV (2%). Heaped less flat moved by at most 0.11 eV (10% of its mean size), but for one case whose new search missed the lowest heap, by 2.0 eV."], "members": [{"member": "4 atoms", "note": "Its own record lists doubts.", "PBEsol": 1.33, "r²SCAN+rVV10": 1.46, "RPBE": 1.2}, {"member": "5 atoms", "note": "Its own record lists doubts.", "PBEsol": 1.18, "r²SCAN+rVV10": 0.96, "RPBE": 0.88}, {"member": "6 atoms", "note": "Its own record lists doubts.", "PBEsol": 1.12, "r²SCAN+rVV10": 1.26, "RPBE": 1.09}], "agreement": {"margin": 0.05, "all methods": {"on_each_member's_sign": {"agree": 3, "disagree": 0}, "on_each_pair's_order": {"agree": 2, "disagree": 1}}, "r²SCAN+rVV10 against PBEsol": {"on_each_member's_sign": {"agree": 3, "disagree": 0}, "on_each_pair's_order": {"agree": 2, "disagree": 1}, "mean_difference": 0.0167, "mean_absolute_difference_as_percent_of_the_mean_size": 13.5, "mean_absolute_difference_in_changes_between_members_as_percent_of_their_mean_size": 171.4}, "RPBE against PBEsol": {"on_each_member's_sign": {"agree": 3, "disagree": 0}, "on_each_pair's_order": {"agree": 2, "disagree": 1}, "mean_difference": -0.153, "mean_absolute_difference_as_percent_of_the_mean_size": 12.7, "mean_absolute_difference_in_changes_between_members_as_percent_of_their_mean_size": 128.6}}}]}